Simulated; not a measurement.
{"material": "P2₁/m NbSe₃(001) on Cm AlGa₃N₄(010) [wurtzite (11-20)]", "family": "metals on semiconductors and insulators", "design": {"substrate": "AlGa3N4", "film": "NbSe3", "fit": 1}, "method": "One abrupt interface between two stoichiometric slabs in vacuum, at 0 K, with the film strained to the substrate. Indices are on the axes of each space group's standard setting. Each crystal was relaxed beforehand in r²SCAN+rVV10 in VASP. The learned potential PET-MAD ranked its faces and endings, and with D3 chose the arrangement, and but for magnetic metals and some other magnets set the film's thinning and inner displacements and each slab's far face, which DFT holds as they are. r²SCAN+rVV10 in our DFT code (PAW, 480 eV, dipole correction) relaxed up to 6 Å on each side of the interface, and the same atoms of each slab alone, for up to three pairs of endings. The values are those of the pair with the highest work of separation less the cost of its two cuts, which is the potential's less what the bare slabs gain in DFT. Band edges are those of the unstrained bulk crystals in HSE06, plus any spin–orbit shift from r²SCAN in VASP, lined up by the atoms' potentials in each slab's middle, and followed to the interface along any field there.", "check_against_measurements": {"summary": "The barriers were compared with published measurements on 249 pairs, whatever face was measured and with a pair's two barriers related by its measured gap, and were 0.45 eV off for electrons and 0.53 for holes (root mean square), with the largest misses on wide gaps. Their differences between two substrates under one metal beat predicting none, though for electrons only narrowly without the gaps of over 5 eV, but those between two metals on one substrate didn't: they were 0.44 eV off against 0.38, though 70% of those measured at 0.2 eV or more had the right sign. The works were compared with those of 62 pairs, mostly from liquid drops on ceramics or glass and then raised by 28% (the median by which the solid metals' calculated surface energies exceed their liquids' measured surface tensions), and were 0.76 J/m² too high on average, most of all on nitrides, SiC and diamond, and their differences were worse than predicting none (1.04 against 0.54 J/m²). The dipole is unchecked. Where two metals' barriers were calculated to differ by 0.65 eV or more, the measured difference was typically a third of that, so a ranking of metals is the calculation's, and may not hold in real contacts. The 25 electron barriers that were calculated at 0.6 eV or less, with 1.5 eV or more for holes, were 0.5 eV too low on average. About a fifth of the library was added after this comparison: most of its magnets, ordered alloys and semimetals, every crystal of over 24 atoms, and those with Pr, Nd or a noble gas. Eleven electron barriers with those metals, seven of them Cr's, were then 0.77 eV off, or 0.43 without Cr on BN, which was 2.2 eV too low. Three more were stopped unfinished.", "properties": {"electron barrier": {"bar": "missed, with an error in a change of substrate of 0.63 eV, against a bar of 0.40 and 1.31 for predicting no change", "least_change_taken_as_resolved": "0.65 eV"}, "hole barrier": {"bar": "missed, with an error in a change of substrate of 0.80 eV, against a bar of 0.40 and 1.71 for predicting no change", "least_change_taken_as_resolved": "0.8 eV"}}, "failed": {"a barrier's change between two metals on one substrate": "an error of 0.44 eV, against a bar of 0.40 and 0.38 for predicting no change", "work of separation": "an error in a change of 1.04 J/m², against a bar of 0.45 and 0.54 for predicting no change"}}, "known_limit": "Against measurements of liquid metals on crystals with a gap, this method's works of separation did worse than predicting no change. They are those of ideal, clean faces, and can be many times the measured ones, above all on diamond, SiC and nitrides. Our DFT code often warns that a k-mesh, which is shifted off Γ, lacks the crystal's symmetry. For 107 bulk crystals with that warning, the HSE06 gaps were within 0.1 eV of VASP's. Its effect on the slabs is untested.", "warnings": ["AlGa₃N₄ is a small ordered cell, which stands for a crystal whose mixed atoms are usually disordered. Its gap and band edges may differ from a random one's by a few tenths of an eV.", "Nothing tests how far the two crystals would react in time, or whether this interface could be grown. Other faces, endings or oxygen contents can give very different values."], "substrate": {"formula": "AlGa3N4", "space_group": "Cm", "lattice_lengths_A": [11.642, 3.161, 5.475], "face": "(010)", "cells_in_the_ending": 1, "outer_planes_before_relaxing": "AlGa₃N₄, AlGa₃N₄ at 1.6 Å", "on_the_relaxed_bare_face": "each element's outermost atom lies at a depth of 0.0 Å for N, 0.2 Å for Ga and 0.3 Å for Al", "hse06_gap_eV": 3.73, "r2scan_rvv10_gap_without_spin_orbit_coupling_eV": 2.87, "spin_orbit_coupling_included": true, "bare_ionisation_energy_eV": 6.68, "bare_electron_affinity_eV": 2.95}, "film": {"formula": "NbSe3", "space_group": "P2_1/m", "lattice_lengths_A": [10.082, 3.496, 15.575], "face": "(001)", "cells_in_the_ending": 1, "outer_planes_before_relaxing": "Se₃, Nb at 0.8 Å, Nb at 2.0 Å, Se₃ at 2.6 Å", "on_the_relaxed_bare_face": "each element's outermost atom lies at a depth of 0.0 Å for Se and 1.0 Å for Nb", "note": "The lattice lengths are the unstrained crystal's, and the bare levels the strained film's.", "bare_work_function_eV": 4.53}, "fit": "3 cells of NbSe₃(001) on 2 of AlGa₃N₄(010), with [100] along [101], in 112.5 Å² and 264 atoms; the film is strained by +4.4% and +1.9% in the plane and −1.5% along its normal", "values": {"electron_barrier_eV": 1.72, "hole_barrier_eV": 2.01, "work_of_separation_J_per_m2": 0.51, "shortest_distance_across_A": 2.06, "interface_dipole_eV": -0.15}, "standard_errors": {}, "definitions": {"electron_barrier_eV": "The substrate's conduction edge less the Fermi level.", "hole_barrier_eV": "The Fermi level less the substrate's valence edge.", "work_of_separation_J_per_m2": "The energy to part the interface into two relaxed slabs, with the film still strained.", "shortest_distance_across_A": "The shortest distance between an atom of the substrate and one of the film.", "interface_dipole_eV": "How far joining raises the film's levels against the substrate's, from where a common vacuum level puts them."}, "search": ["the learned potential PET-MAD, with D3's dispersion, relaxed 32 placings of 2 pairs of endings, and has a work of separation of 0.51 J/m² for this one", "AlGa₃N₄ ends, before relaxing and in one cell of its face, in AlGa₃N₄, AlGa₃N₄ at 1.6 Å", "NbSe₃ ends, before relaxing and in one cell of its face, in Se₃, Nb at 0.8 Å, Nb at 2.0 Å, Se₃ at 2.6 Å", "AlGa₃N₄'s indices are on its ordered cell's axes, and its (010) is the (11-20) face of its parent wurtzite"], "other_endings": ["in the same DFT with NbSe₃ ending in Se, Se₂ at 0.5 Å, Nb at 1.0 Å, Nb at 2.3 Å, which ranks 0.08 J/m² behind: electron barrier 1.93 eV, hole barrier 1.80 eV, dipole +0.37 eV and work of separation 0.43 J/m², with a bare work function of 5.25 eV for NbSe₃ and Se–N nearest across (its joined cell's furthest atom, of Se, moved 0.52 Å)"], "bonding": "shortest distance across 2.06 Å (Se–N, the film's atom first); contacts within 1.17 times their covalent radii and 0.7 Å of both atoms' shortest: Se–N 0.9 per nm² at 2.06 Å, Se–Ga 0.9 per nm² at 2.44 Å, Se–Al 1.8 per nm² at 2.71–2.74 Å", "structure": {"cell_A": [[0.001, 10.274, 0.0], [-10.951, 0.0, 0.0], [0.0, 0.0, 46.08]], "symbols": "Ga Ga Ga Al N N N N Ga Ga Ga Al N N N N Ga Ga Ga Al N N N N Ga Ga Ga Al N N N N Ga Ga Ga Al N N N N Ga Ga Ga Al N N N N Ga Ga Ga Al N N N N Ga Ga Ga Al N N N N Ga Ga Ga Al N N N N Ga Ga Ga Al N N N N Ga Ga Ga Al N N N N Ga Ga Ga Al N N N N Ga Ga Ga Al N N N N Ga Ga Ga Al N N N N Ga Ga Ga Al N N N N Ga Ga Ga Al N N N N Ga Ga Ga Al N N N N Ga Ga Ga Al N N N N Ga Ga Ga Al N N N N Ga Ga Ga Al N N N N Ga Ga Ga Al N N N N Ga Ga Ga Al N N N N Ga Ga Ga Al N N N N Ga Ga Ga Al N N N N Se Se Se Nb Nb Se Se Se Se Se Se Nb Nb Se Se Se Se Se Se Nb Nb Se Se Se Se Se Se Nb Nb Se Se Se Se Se Se Nb Nb Se Se Se Se Se Se Nb Nb Se Se Se Se Se Se Nb Nb Se Se Se Se Se Se Nb Nb Se Se Se Se Se Se Nb Nb Se Se Se", "substrate_atoms": 192, "positions_from_the_learned_potential_A": [[-2.94, 5.03, 6.89], [-4.39, 2.45, 6.9], [-2.92, 10.17, 6.89], [-4.38, 7.61, 6.92], [-2.72, 3.22, 6.75], [-4.6, 0.65, 6.64], [-2.76, 8.36, 6.7], [-4.57, 5.85, 6.68], [-0.03, 0.0, 8.21], [-1.81, 7.72, 8.22], [-5.49, 5.15, 8.21], [-1.81, 2.59, 8.24], [-5.44, 8.32, 8.27], [-1.83, 5.78, 8.25], [-0.04, 3.2, 8.26], [-1.83, 0.69, 8.25], [-2.74, 5.14, 9.86], [-4.56, 2.58, 9.87], [-2.74, 0.01, 9.87], [-4.55, 7.72, 9.87], [-2.69, 3.17, 9.85], [-4.58, 0.63, 9.83], [-2.76, 8.34, 9.84], [-4.57, 5.81, 9.83], [0.0, 10.27, 11.42], [-1.82, 7.72, 11.42], [-5.47, 5.16, 11.42], [-1.82, 2.59, 11.42], [-5.43, 8.31, 11.42], [-1.82, 5.77, 11.42], [-0.03, 3.21, 11.42], [-1.82, 0.69, 11.42], [-2.74, 5.14, 13.0], [-4.56, 2.58, 13.0], [-2.73, 0.02, 13.0], [-4.56, 7.72, 13.0], [-2.7, 3.17, 13.0], [-4.56, 0.64, 13.0], [-2.77, 8.34, 13.0], [-4.55, 5.83, 13.0], [0.0, 10.27, 14.58], [-1.82, 7.72, 14.58], [-5.47, 5.16, 14.58], [-1.82, 2.59, 14.58], [-5.43, 8.31, 14.58], [-1.82, 5.77, 14.58], [-0.03, 3.21, 14.58], [-1.82, 0.69, 14.58], [-2.74, 5.14, 16.16], [-4.56, 2.58, 16.16], [-2.73, 0.02, 16.16], [-4.56, 7.72, 16.16], [-2.7, 3.17, 16.16], [-4.56, 0.64, 16.16], [-2.77, 8.34, 16.16], [-4.55, 5.83, 16.16], [0.0, 10.27, 17.75], [-1.82, 7.72, 17.75], [-5.47, 5.16, 17.75], [-1.82, 2.59, 17.75], [-5.43, 8.31, 17.75], [-1.82, 5.77, 17.75], [-0.03, 3.21, 17.75], [-1.82, 0.69, 17.75], [-2.73, 5.13, 19.33], [-4.56, 2.59, 19.32], [-2.73, 0.03, 19.32], [-4.56, 7.72, 19.31], [-2.7, 3.18, 19.33], [-4.56, 0.64, 19.32], [-2.77, 8.35, 19.31], [-4.55, 5.83, 19.32], [-10.95, 0.01, 20.87], [-1.81, 7.72, 20.86], [-5.48, 5.15, 20.86], [-1.81, 2.58, 20.9], [-5.43, 8.32, 20.88], [-1.83, 5.78, 20.93], [-0.02, 3.2, 20.89], [-1.82, 0.68, 20.91], [-2.77, 5.1, 22.49], [-4.56, 2.58, 22.49], [-2.74, 0.04, 22.52], [-4.55, 7.73, 22.47], [-2.72, 3.17, 22.49], [-4.56, 0.65, 22.49], [-2.78, 8.36, 22.46], [-4.55, 5.84, 22.47], [-0.16, 10.19, 23.82], [-1.64, 7.67, 23.79], [-5.62, 5.06, 23.81], [-1.76, 2.49, 23.96], [-5.45, 8.35, 23.97], [-1.88, 5.82, 24.08], [-0.12, 3.25, 23.96], [-1.82, 0.68, 24.07], [-8.41, 5.03, 6.89], [-9.87, 2.45, 6.9], [-8.39, 10.17, 6.89], [-9.86, 7.61, 6.92], [-8.2, 3.22, 6.75], [-10.07, 0.65, 6.64], [-8.24, 8.36, 6.7], [-10.05, 5.85, 6.68], [-5.5, 0.0, 8.21], [-7.28, 7.72, 8.22], [-0.01, 5.15, 8.21], [-7.29, 2.59, 8.24], [-10.91, 8.32, 8.27], [-7.3, 5.78, 8.25], [-5.52, 3.2, 8.26], [-7.3, 0.69, 8.25], [-8.22, 5.14, 9.86], [-10.03, 2.58, 9.87], [-8.21, 0.01, 9.87], [-10.03, 7.72, 9.87], [-8.17, 3.17, 9.85], [-10.05, 0.63, 9.83], [-8.24, 8.34, 9.84], [-10.04, 5.81, 9.83], [-5.47, 10.27, 11.42], [-7.3, 7.72, 11.42], [-10.94, 5.16, 11.42], [-7.3, 2.59, 11.42], [-10.91, 8.31, 11.42], [-7.3, 5.77, 11.42], [-5.51, 3.21, 11.42], [-7.29, 0.69, 11.42], [-8.21, 5.14, 13.0], [-10.04, 2.58, 13.0], [-8.2, 0.02, 13.0], [-10.03, 7.72, 13.0], [-8.17, 3.17, 13.0], [-10.04, 0.64, 13.0], [-8.25, 8.34, 13.0], [-10.03, 5.83, 13.0], [-5.47, 10.27, 14.58], [-7.3, 7.72, 14.58], [-10.94, 5.16, 14.58], [-7.3, 2.59, 14.58], [-10.91, 8.31, 14.58], [-7.3, 5.77, 14.58], [-5.51, 3.21, 14.58], [-7.29, 0.69, 14.58], [-8.21, 5.14, 16.16], [-10.04, 2.58, 16.16], [-8.2, 0.02, 16.16], [-10.03, 7.72, 16.16], [-8.17, 3.17, 16.16], [-10.04, 0.64, 16.16], [-8.25, 8.34, 16.16], [-10.03, 5.83, 16.16], [-5.47, 10.27, 17.75], [-7.3, 7.72, 17.75], [-10.94, 5.16, 17.75], [-7.3, 2.59, 17.75], [-10.91, 8.31, 17.75], [-7.3, 5.77, 17.75], [-5.51, 3.21, 17.75], [-7.29, 0.69, 17.75], [-8.22, 5.13, 19.32], [-10.03, 2.59, 19.32], [-8.2, 0.03, 19.32], [-10.03, 7.72, 19.31], [-8.17, 3.18, 19.33], [-10.03, 0.64, 19.32], [-8.25, 8.35, 19.32], [-10.03, 5.82, 19.33], [-5.48, 0.0, 20.88], [-7.29, 7.72, 20.86], [-10.95, 5.14, 20.9], [-7.3, 2.59, 20.92], [-10.9, 8.32, 20.88], [-7.32, 5.77, 20.92], [-5.51, 3.2, 20.9], [-7.3, 0.69, 20.91], [-8.25, 5.13, 22.52], [-10.05, 2.6, 22.52], [-8.21, 0.05, 22.53], [-10.02, 7.73, 22.47], [-8.18, 3.18, 22.54], [-10.02, 0.66, 22.48], [-8.26, 8.36, 22.47], [-10.06, 5.83, 22.49], [-5.65, 10.17, 23.88], [-7.13, 7.63, 23.79], [-0.03, 5.08, 24.03], [-7.14, 2.5, 23.99], [-10.92, 8.37, 23.96], [-7.3, 5.81, 24.04], [-5.47, 3.25, 24.02], [-7.3, 0.7, 24.08], [-4.82, 9.41, 39.44], [-4.83, 6.35, 38.87], [-3.0, 3.56, 38.76], [-3.0, 8.17, 38.09], [-4.82, 4.35, 37.0], [-4.82, 9.1, 36.39], [-2.99, 2.44, 36.57], [-3.0, 6.15, 36.22], [-4.82, 4.33, 34.25], [-4.82, 8.09, 33.99], [-3.0, 1.43, 33.99], [-3.0, 6.15, 33.51], [-4.83, 2.29, 32.24], [-4.82, 6.98, 31.75], [-3.0, 4.14, 31.63], [-3.0, 0.55, 31.25], [-4.8, 2.5, 29.27], [-3.07, 5.61, 28.74], [-4.82, 9.11, 28.81], [-2.92, 0.78, 28.5], [-4.73, 4.37, 27.29], [-2.68, 5.91, 25.99], [-4.81, 0.01, 26.8], [-2.82, 2.71, 26.52], [-8.47, 9.41, 39.44], [-8.48, 6.35, 38.87], [-6.65, 3.56, 38.76], [-6.65, 8.17, 38.09], [-8.47, 4.35, 37.0], [-8.47, 9.1, 36.39], [-6.65, 2.44, 36.57], [-6.65, 6.15, 36.22], [-8.47, 4.33, 34.25], [-8.47, 8.09, 33.99], [-6.65, 1.43, 33.99], [-6.65, 6.15, 33.51], [-8.48, 2.29, 32.24], [-8.47, 6.98, 31.75], [-6.65, 4.14, 31.63], [-6.65, 0.55, 31.25], [-8.5, 2.47, 29.44], [-6.58, 5.51, 28.94], [-8.5, 9.07, 28.96], [-6.72, 0.77, 28.53], [-8.67, 4.46, 27.58], [-6.73, 6.05, 26.6], [-8.42, 9.96, 26.8], [-6.83, 2.74, 26.69], [-1.17, 9.41, 39.44], [-1.17, 6.35, 38.87], [-10.3, 3.56, 38.76], [-10.3, 8.17, 38.09], [-1.17, 4.35, 37.0], [-1.17, 9.1, 36.39], [-10.3, 2.44, 36.57], [-10.3, 6.15, 36.22], [-1.17, 4.33, 34.25], [-1.17, 8.09, 33.99], [-10.3, 1.43, 33.99], [-10.3, 6.15, 33.51], [-1.18, 2.29, 32.24], [-1.17, 6.98, 31.75], [-10.3, 4.14, 31.63], [-10.3, 0.55, 31.25], [-1.16, 2.5, 29.39], [-10.33, 5.49, 29.2], [-1.16, 9.09, 29.0], [-10.3, 0.73, 28.54], [-1.0, 4.52, 27.5], [-10.24, 5.98, 26.16], [-1.23, 9.92, 26.82], [-10.28, 2.67, 26.68]], "relaxed_positions_A": [[-2.94, 5.03, 6.89], [-4.39, 2.45, 6.9], [-2.92, 10.17, 6.89], [-4.38, 7.61, 6.92], [-2.72, 3.22, 6.75], [-4.6, 0.65, 6.64], [-2.76, 8.36, 6.7], [-4.57, 5.85, 6.68], [-0.03, 0.0, 8.21], [-1.81, 7.72, 8.22], [-5.49, 5.15, 8.21], [-1.81, 2.59, 8.24], [-5.44, 8.32, 8.27], [-1.83, 5.78, 8.25], [-0.04, 3.2, 8.26], [-1.83, 0.69, 8.25], [-2.74, 5.14, 9.86], [-4.56, 2.58, 9.87], [-2.74, 0.01, 9.87], [-4.55, 7.72, 9.87], [-2.69, 3.17, 9.85], [-4.58, 0.63, 9.83], [-2.76, 8.34, 9.84], [-4.57, 5.81, 9.83], [0.0, 10.27, 11.42], [-1.82, 7.72, 11.42], [-5.47, 5.16, 11.42], [-1.82, 2.59, 11.42], [-5.43, 8.31, 11.42], [-1.82, 5.77, 11.42], [-0.03, 3.21, 11.42], [-1.82, 0.69, 11.42], [-2.74, 5.14, 13.0], [-4.56, 2.58, 13.0], [-2.73, 0.02, 13.0], [-4.56, 7.72, 13.0], [-2.7, 3.17, 13.0], [-4.56, 0.64, 13.0], [-2.77, 8.34, 13.0], [-4.55, 5.83, 13.0], [0.0, 10.27, 14.58], [-1.82, 7.72, 14.58], [-5.47, 5.16, 14.58], [-1.82, 2.59, 14.58], [-5.43, 8.31, 14.58], [-1.82, 5.77, 14.58], [-0.03, 3.21, 14.58], [-1.82, 0.69, 14.58], [-2.74, 5.14, 16.16], [-4.56, 2.58, 16.16], [-2.73, 0.02, 16.16], [-4.56, 7.72, 16.16], [-2.7, 3.17, 16.16], [-4.56, 0.64, 16.16], [-2.77, 8.34, 16.16], [-4.55, 5.83, 16.16], [0.0, 10.27, 17.75], [-1.82, 7.72, 17.75], [-5.47, 5.16, 17.75], [-1.82, 2.59, 17.75], [-5.43, 8.31, 17.75], [-1.82, 5.77, 17.75], [-0.03, 3.21, 17.75], [-1.82, 0.69, 17.75], [-2.73, 5.13, 19.33], [-4.56, 2.58, 19.32], [-2.73, 0.02, 19.33], [-4.56, 7.72, 19.32], [-2.7, 3.17, 19.33], [-4.56, 0.64, 19.33], [-2.77, 8.34, 19.32], [-4.55, 5.82, 19.32], [-10.95, -0.0, 20.88], [-1.82, 7.71, 20.87], [-5.48, 5.14, 20.88], [-1.81, 2.58, 20.91], [-5.44, 8.31, 20.88], [-1.83, 5.77, 20.93], [-0.02, 3.2, 20.89], [-1.82, 0.67, 20.91], [-2.77, 5.1, 22.5], [-4.56, 2.57, 22.5], [-2.75, 0.03, 22.53], [-4.56, 7.72, 22.48], [-2.71, 3.16, 22.49], [-4.57, 0.64, 22.51], [-2.79, 8.35, 22.47], [-4.55, 5.83, 22.47], [-0.16, 10.19, 23.83], [-1.67, 7.68, 23.83], [-5.62, 5.06, 23.85], [-1.77, 2.49, 23.99], [-5.47, 8.33, 23.97], [-1.86, 5.81, 24.08], [-0.12, 3.23, 23.97], [-1.82, 0.68, 24.07], [-8.41, 5.03, 6.89], [-9.87, 2.45, 6.9], [-8.39, 10.17, 6.89], [-9.86, 7.61, 6.92], [-8.2, 3.22, 6.75], [-10.07, 0.65, 6.64], [-8.24, 8.36, 6.7], [-10.05, 5.85, 6.68], [-5.5, 0.0, 8.21], [-7.28, 7.72, 8.22], [-0.01, 5.15, 8.21], [-7.29, 2.59, 8.24], [-10.91, 8.32, 8.27], [-7.3, 5.78, 8.25], [-5.52, 3.2, 8.26], [-7.3, 0.69, 8.25], [-8.22, 5.14, 9.86], [-10.03, 2.58, 9.87], [-8.21, 0.01, 9.87], [-10.03, 7.72, 9.87], [-8.17, 3.17, 9.85], [-10.05, 0.63, 9.83], [-8.24, 8.34, 9.84], [-10.04, 5.81, 9.83], [-5.47, 10.27, 11.42], [-7.3, 7.72, 11.42], [-10.94, 5.16, 11.42], [-7.3, 2.59, 11.42], [-10.91, 8.31, 11.42], [-7.3, 5.77, 11.42], [-5.51, 3.21, 11.42], [-7.29, 0.69, 11.42], [-8.21, 5.14, 13.0], [-10.04, 2.58, 13.0], [-8.2, 0.02, 13.0], [-10.03, 7.72, 13.0], [-8.17, 3.17, 13.0], [-10.04, 0.64, 13.0], [-8.25, 8.34, 13.0], [-10.03, 5.83, 13.0], [-5.47, 10.27, 14.58], [-7.3, 7.72, 14.58], [-10.94, 5.16, 14.58], [-7.3, 2.59, 14.58], [-10.91, 8.31, 14.58], [-7.3, 5.77, 14.58], [-5.51, 3.21, 14.58], [-7.29, 0.69, 14.58], [-8.21, 5.14, 16.16], [-10.04, 2.58, 16.16], [-8.2, 0.02, 16.16], [-10.03, 7.72, 16.16], [-8.17, 3.17, 16.16], [-10.04, 0.64, 16.16], [-8.25, 8.34, 16.16], [-10.03, 5.83, 16.16], [-5.47, 10.27, 17.75], [-7.3, 7.72, 17.75], [-10.94, 5.16, 17.75], [-7.3, 2.59, 17.75], [-10.91, 8.31, 17.75], [-7.3, 5.77, 17.75], [-5.51, 3.21, 17.75], [-7.29, 0.69, 17.75], [-8.22, 5.13, 19.32], [-10.04, 2.58, 19.32], [-8.2, 0.03, 19.33], [-10.03, 7.72, 19.31], [-8.17, 3.17, 19.33], [-10.03, 0.64, 19.32], [-8.25, 8.35, 19.32], [-10.03, 5.82, 19.33], [-5.48, -0.01, 20.9], [-7.3, 7.71, 20.88], [-10.95, 5.14, 20.91], [-7.3, 2.58, 20.92], [-10.91, 8.31, 20.88], [-7.32, 5.77, 20.91], [-5.51, 3.2, 20.89], [-7.3, 0.68, 20.91], [-8.25, 5.12, 22.52], [-10.04, 2.59, 22.52], [-8.2, 0.04, 22.54], [-10.02, 7.72, 22.48], [-8.18, 3.17, 22.54], [-10.02, 0.66, 22.48], [-8.26, 8.36, 22.47], [-10.06, 5.82, 22.5], [-5.64, 10.16, 23.92], [-7.16, 7.61, 23.83], [-0.02, 5.07, 24.05], [-7.14, 2.51, 24.02], [-10.93, 8.37, 23.95], [-7.32, 5.79, 24.04], [-5.48, 3.25, 23.99], [-7.3, 0.7, 24.08], [-4.81, 9.44, 39.44], [-4.81, 6.38, 38.87], [-2.98, 3.59, 38.76], [-2.98, 8.21, 38.09], [-4.81, 4.38, 37.0], [-4.81, 9.13, 36.4], [-2.98, 2.47, 36.58], [-2.98, 6.18, 36.22], [-4.81, 4.36, 34.25], [-4.81, 8.12, 33.99], [-2.99, 1.46, 33.99], [-2.98, 6.18, 33.51], [-4.81, 2.32, 32.24], [-4.81, 7.01, 31.75], [-2.98, 4.17, 31.63], [-2.99, 0.58, 31.25], [-4.79, 2.49, 29.28], [-3.06, 5.75, 28.8], [-4.83, 9.2, 28.79], [-2.83, 0.82, 28.5], [-4.63, 4.43, 27.41], [-2.66, 5.99, 25.96], [-4.8, 0.11, 26.79], [-2.83, 2.77, 26.5], [-8.46, 9.44, 39.44], [-8.46, 6.38, 38.87], [-6.63, 3.59, 38.76], [-6.63, 8.21, 38.09], [-8.46, 4.38, 37.0], [-8.46, 9.13, 36.4], [-6.63, 2.47, 36.58], [-6.63, 6.18, 36.22], [-8.46, 4.36, 34.25], [-8.46, 8.12, 33.99], [-6.64, 1.46, 33.99], [-6.63, 6.18, 33.51], [-8.46, 2.32, 32.24], [-8.46, 7.01, 31.75], [-6.64, 4.17, 31.63], [-6.64, 0.58, 31.25], [-8.53, 2.53, 29.44], [-6.58, 5.51, 29.01], [-8.51, 9.1, 28.9], [-6.79, 0.83, 28.5], [-8.65, 4.55, 27.54], [-6.59, 6.17, 26.72], [-8.42, 9.99, 26.73], [-6.82, 2.86, 26.69], [-1.16, 9.44, 39.44], [-1.16, 6.38, 38.87], [-10.28, 3.59, 38.76], [-10.28, 8.21, 38.09], [-1.16, 4.38, 37.0], [-1.16, 9.13, 36.4], [-10.28, 2.47, 36.58], [-10.28, 6.18, 36.22], [-1.16, 4.36, 34.25], [-1.16, 8.12, 33.99], [-10.29, 1.46, 33.99], [-10.28, 6.18, 33.51], [-1.16, 2.32, 32.24], [-1.16, 7.01, 31.75], [-10.29, 4.17, 31.63], [-10.29, 0.58, 31.25], [-1.14, 2.55, 29.38], [-10.34, 5.67, 29.19], [-1.12, 9.1, 28.98], [-10.3, 0.77, 28.52], [-0.99, 4.61, 27.52], [-10.19, 6.06, 26.14], [-1.22, 9.92, 26.79], [-10.27, 2.77, 26.68]], "largest_force_eV_per_A": 0.071}, "run_times": ["structure search with the learned potential PET-MAD and D3 (264 atoms): 593 s on 16 vCPUs (AMD EPYC).", "r²SCAN+rVV10 potentials and edges of a bulk crystal in our DFT code (8 atoms): 8 s on 16 vCPUs (Intel Xeon).", "HSE06 band edges of a bulk crystal in our DFT code (8 atoms): 14 s on 16 vCPUs (Intel Xeon).", "r²SCAN+rVV10 relaxation of a slab in our DFT code, 5 runs (72 to 264 atoms): 71 to 1,117 s each on 16 vCPUs (AMD EPYC).", "r²SCAN+rVV10 single point of a slab in our DFT code, 2 runs (264 atoms): 839 to 1,211 s each on 60 vCPUs (Intel Xeon).", "r²SCAN+rVV10 single point of a slab in our DFT code, 3 runs (72 to 192 atoms): 93 to 500 s each on 16 vCPUs (AMD EPYC, Intel Xeon)."]}